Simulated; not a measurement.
{"formula": "YPd3In2", "space_group": "Pnma", "property": "plasma frequency and Fermi velocity", "method": {"name": "r²SCAN", "program": "The DFT code and BoltzTraP2 26.3.1", "known_error": "In our tests on 28 metals, its plasma frequencies missed the measured ones by 13% in the median and were mostly too high, most of all in the magnets Fe and FeSn, at 1.7 and 2.6 times the measured."}, "notes": ["BoltzTraP2 interpolated the bands from 1470 irreducible k-points. The sums over the Fermi surface are at 300 K, without spin–orbit coupling. The plasma frequency is Drude's, unscreened. All electrons are taken to have one mean free path λ, which isn't calculated. Correlations that make electrons heavier are left out."], "values": {"plasma_frequency_eV": 3.8, "rms_fermi_velocity_1e5_m_per_s": 5.47, "resistivity_times_mean_free_path_1e-16_ohm_m2": 20.1, "lowest_plasma_frequency_eV": 2.67, "highest_plasma_frequency_eV": 4.9, "resistivity_times_mean_free_path_along_best_axis_1e-16_ohm_m2": 12.2, "resistivity_times_mean_free_path_along_worst_axis_1e-16_ohm_m2": 37.3}, "structure": {"cell": {"a": 10.356, "b": 4.573, "c": 9.672}, "sites": [["Y", "4c", 0.2244, 0.25, 0.0504], ["Pd", "4c", 0.1282, 0.25, 0.3542], ["Pd", "4c", 0.238, 0.25, 0.7519], ["Pd", "4c", 0.472, 0.25, 0.6041], ["In", "4c", 0.0112, 0.25, 0.6119], ["In", "4c", 0.3981, 0.25, 0.3333]], "relaxed_in": "r²SCAN", "starting_structure": "a guess, made by putting other elements into another crystal's structure, and relaxing or resizing it with learned potentials"}, "ground_state": {"method": "r²SCAN", "program": "dft", "energy_above_hull_meV_per_atom": 0, "magnetic_order": "none"}, "notes_on_the_results": {"notes": ["The plasma frequency is 4.90 eV along b, 3.49 along a and 2.67 along c, with a root mean square of 3.80. On their own k-mesh, these sums have 0.35 states per eV and atom at the Fermi level.", "The resistivity times λ is 12.2 × 10⁻¹⁶ Ω m² along b, 24.9 along a and 37.3 along c, with a harmonic mean of 20.1."]}, "run_times": {"this_property": ["r²SCAN single point with band energies, 12 runs (24 atoms, 108 k-points): from 39 s (bands at 224 k-points) to 4.7 min (bands at 320 k-points) on 16 vCPUs, summing to 24 min.", "BoltzTraP2, band interpolation and Boltzmann transport, 5 runs (24 atoms, 12 bands): from 4 s (224 irreducible k-points) to 12 s (1,470 irreducible k-points) on 4 vCPUs (AMD EPYC), summing to 32 s.", "Together these used 6.5 vCPU-hours."]}}